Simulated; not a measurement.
{"property": "ideal tensile strength", "host": "VC", "host_structure": "rock-salt", "load": "tension along [1 0 0]", "series": ["Ideal strengths of rock-salt VC", "The ideal strength of rock-salt crystals in tension along [1 0 0]"], "definition": "The crystal is stretched along [1 0 0], which is z, with its atoms and the other five stresses relaxed. The x axis is along [0 1 0]. The ideal strength is the first peak of the true stress against the engineering strain, along a path that keeps the cell's periodicity and the symmetry that the load leaves. It is an upper bound for a crystal with no defects, and real ones usually fail far below it.", "method": "r²SCAN, PBEsol and RPBE each relaxed the crystal and followed its own path, in VASP 6.6.1 (a patched build), in a cell of 2 atoms with 8,000 k-points and Methfessel–Paxton smearing of 0.2 eV. All values are from plane waves to 600 eV and the PAW datasets V_sv_GW and C_GW_new. Stresses were corrected for the basis's Pulay stress. An optimiser of ours relaxed whatever the load's symmetry leaves free, until what was left should change the stress by about 1% or 0.02 GPa, though a point, even the peak, can be some 6% high where the crystal is about to give way. The highest point was then nudged, within that symmetry, and relaxed again more tightly. A fall of under 2% or 0.12 GPa isn't counted as a peak. The peak is the highest calculated point, so its strain can be off by half a step, and its stress can be about 2% low. The runs had no spin, and at the highest stress a start from parallel moments found no lower state. r²SCAN's path was tested near its highest stress, and further back if it was unstable there. The test took the phonons by finite displacements (Phonopy), at the 16 wavevectors of a supercell of 32 atoms with 216 k-points, and long waves in every direction from the elastic constants under that stress. It misses instabilities at other wavevectors, and any that has healed by that strain. Wavevectors are in the conventional cell's reciprocal vectors. There is no spin–orbit coupling, zero-point motion or temperature.", "known_errors": "On the cases calculated so far, the main method missed its check against published measurements, most of them taken from abstracts or at second hand: the limit in tension should be at least the strength of the best whiskers, nanowires and sheets, and was 2.4 times that at the median of 31 axes. But it was over 10% below in 5, mostly fcc metals along [1 1 0], whose measurements are themselves doubtful. Over all, the order was right in 84% of the pairs whose measurements differ by over 30%. In a sample of cases, a finer k-mesh with less smearing moved most peaks by under 1%, but several metals' by up to 7%. Where a curve pauses, the mesh can also decide whether that pause counts as the first peak, and so change the value severalfold. Single points in a second code, our DFT code, on the same structures gave most peak stresses within 2%, and all over 1 GPa within 6%. A metal's first slope is less certain than its peak. ", "peak_stress_GPa": {"r2SCAN": 39.6, "PBEsol": 43.0, "RPBE": 35.2}, "agreement": "The methods span 7.8 GPa, or 20% of their mean size.", "strain_at_the_peak_percent": {"r2SCAN": 17.5, "PBEsol": 17.5, "RPBE": 17.5}, "how_the_path_ends": {"r2SCAN, PBEsol and RPBE": "The stress passes through a smooth peak."}, "earlier_instability": "In r²SCAN the path becomes unstable at about 4.9% strain and 22.5 GPa, which is 57% of its highest stress, by a soft phonon at q = (0.5, 0, -0.5). Beyond that the crystal would leave this path. It may fail there, or turn into a less symmetric form that carries more, which wasn't followed.", "peak_stress_over_modulus_under_this_load_r2SCAN": 0.065, "unstrained_crystal": {"space_group": "Fm-3m (225)", "conventional_cell_to_which_the_indices_refer": {"r2SCAN": {"a_ang": 4.145}, "PBEsol": {"a_ang": 4.118}, "RPBE": {"a_ang": 4.179}}, "modulus_under_this_load_from_the_elastic_constants_r2SCAN_GPa": 608, "the_same_from_a_parabola_through_the_path's_first_three_points_r2SCAN_GPa": 603, "structure_r2SCAN": {"cell_ang": [[2.072, 2.072, 0.0], [0.0, 2.072, 2.072], [2.072, 0.0, 2.072]], "atoms_ang": ["V 0.000 0.000 0.000", "C 2.072 2.072 2.072"]}}, "path_r2SCAN": {"columns": ["strain_percent", "stress_GPa", "energy_meV_per_atom", "volume_change_percent", "strain_along_x_percent", "strain_along_y_percent", "the_V–C_bond_that_stretches_most_ang"], "rows": ["0.0 | 0.01 | 0.0 | 0.0 | 0.0 | 0.0 | 2.072", "1.0 | 5.74 | 1.6 | 0.6 | -0.2 | -0.2 | 2.093", "2.5 | 13.2 | 9.6 | 1.6 | -0.4 | -0.4 | 2.124", "5.0 | 23.1 | 34.8 | 3.2 | -0.8 | -0.8 | 2.176", "7.5 | 30.2 | 71.3 | 4.9 | -1.2 | -1.2 | 2.228", "10.0 | 35.0 | 115.4 | 6.7 | -1.5 | -1.5 | 2.28", "12.5 | 37.9 | 164.5 | 8.4 | -1.8 | -1.8 | 2.331", "15.0 | 39.3 | 216.0 | 10.2 | -2.1 | -2.1 | 2.383", "17.5 | 39.6 | 268.2 | 12.0 | -2.4 | -2.4 | 2.435", "20.0 | 39.1 | 320.1 | 13.8 | -2.6 | -2.6 | 2.487", "22.5 | 38.0 | 370.7 | 15.6 | -2.9 | -2.9 | 2.539"]}, "tests_of_stability_r2SCAN": {"columns": ["strain_percent", "lowest_phonon", "stiffness_of_the_softest_long_wave_GPa"], "rows": ["5.0 | 0.83i THz at q = (0.5, 0, -0.5) | 177.7", "7.5 | 3.09i THz at q = (0.5, 0, -0.5) | 145.0", "10.0 | 4.14i THz at q = (0.5, 0, -0.5) | 107.4", "15.0 | 8.65i THz at q = (1, 0, 0) | 29.9"]}, "path_PBEsol_strain_percent_and_stress_GPa": "0.0 0.02; 1.0 6.19; 2.5 14.3; 5.0 25.0; 7.5 32.7; 10.0 38.0; 12.5 41.2; 15.0 42.7; 17.5 43.0; 20.0 42.4; 22.5 41.2", "path_RPBE_strain_percent_and_stress_GPa": "0.0 0.02; 1.0 5.26; 2.5 12.1; 5.0 21.0; 7.5 27.4; 10.0 31.6; 12.5 34.0; 15.0 35.1; 17.5 35.2; 20.0 34.5; 22.5 33.4", "at_the_highest_stress_r2SCAN": {"space_group": "I4/mmm (139)", "stresses_xx_yy_zz_yz_xz_xy_GPa_tension_positive": [0.0, 0.0, 39.6, 0.0, 0.0, 0.0], "bonds_in_the_cell_with_their_lengths_unstrained_and_here_ang": ["2 V–C: 2.07 to 2.43", "4 V–C: 2.07 to 2.02"], "structure": {"cell_ang": [[2.023, 2.023, 0.0], [0.0, 2.023, 2.435], [2.023, 0.0, 2.435]], "atoms_ang": ["V 0.000 0.000 0.000", "C 2.023 2.023 2.435"]}}, "run_times": ["r²SCAN relaxation of the crystal, in VASP (2 atoms): 183 s on 16 vCPUs (AMD EPYC).", "r²SCAN relaxations along the path, in VASP (2 atoms): 532 s on 16 vCPUs (AMD EPYC).", "r²SCAN single point at the peak, and a trial of moments, in VASP (2 atoms): 158 s on 16 vCPUs (AMD EPYC).", "r²SCAN phonons and stiffness of the unstrained crystal, in VASP (32 atoms): 2,044 s on 32 vCPUs (Intel Xeon).", "r²SCAN phonons and stiffness of the strained crystal, in VASP, 4 runs (32 atoms): 2,235 to 2,806 s each on 32 vCPUs (AMD EPYC).", "PBEsol relaxation of the crystal, in VASP (2 atoms): 30 s on 16 vCPUs (Intel Xeon).", "PBEsol relaxations along the path, in VASP (2 atoms): 417 s on 16 vCPUs (AMD EPYC).", "RPBE relaxation of the crystal, in VASP (2 atoms): 38 s on 16 vCPUs (AMD EPYC).", "RPBE relaxations along the path, in VASP (2 atoms): 259 s on 16 vCPUs (AMD EPYC)."]}